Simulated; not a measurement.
{"series": "Adsorption of the fluoromethanes on bare NiSi(010), in the setting Pnma, whose b is the shortest axis", "what_changes": "the number of F", "about": "These values are gathered from the members' own records, and the series may have further members that aren't given here. A pair of members is compared in the methods that have both. The methods disagree on it if two put it in opposite orders, each by more than any stated margin, and it's otherwise too close to tell if one is within that margin. Signs are counted likewise. A percentage is null where the mean size is within the margin. Agreement between methods doesn't show that they're right.", "quantities": [{"quantity": "adsorption energy, in eV", "methods_and_checks": ["Plane-wave PAW DFT, with one adsorbate in a periodic slab's cell. A learned potential proposed the poses, r²SCAN+rVV10 relaxed the best, and the other functionals took its lowest structure, which they relaxed again on metals and left as it was elsewhere, so another form may be lower in them. Each value is for the lowest structure found in which the adsorbate stays whole, counted from the clean slab and the free adsorbate, and is negative for binding. A member that reacted in every start, or in effect in its lowest structure, is missing. Reactions weren't searched for and no barrier was calculated, so a member with no remark on a lower product may be only metastable too. Members can also differ in their cell, as each one's coverage shows, and unlike surfaces in their slab's thickness and in how fully they're ended."], "members": [{"member": "CH4", "note": "0.9 per nm²; no bond to the surface; counted from a metastable form of the clean slab; its class is unchecked against measurements", "r²SCAN+rVV10": -0.19, "rev-vdW-DF2": -0.12, "vdW-DF2": -0.13}, {"member": "CH3F", "note": "0.9 per nm²; F partly bonded to the surface's Ni at 2.30 Å; counted from a metastable form of the clean slab; its class is unchecked against measurements", "r²SCAN+rVV10": -0.37, "rev-vdW-DF2": -0.21, "vdW-DF2": -0.21}, {"member": "CH2F2", "note": "0.9 per nm²; no bond to the surface; counted from a metastable form of the clean slab; the search also met a lower product of a reaction, at -2.95 eV in r²SCAN+rVV10; its class is unchecked against measurements", "r²SCAN+rVV10": -0.32, "rev-vdW-DF2": -0.19, "vdW-DF2": -0.21}, {"member": "CHF3", "note": "0.9 per nm²; no bond to the surface; counted from a metastable form of the clean slab; its class is unchecked against measurements", "r²SCAN+rVV10": -0.27, "rev-vdW-DF2": -0.17, "vdW-DF2": -0.19}, {"member": "CF4", "note": "0.9 per nm²; no bond to the surface; counted from a metastable form of the clean slab; its class is unchecked against measurements", "r²SCAN+rVV10": -0.21, "rev-vdW-DF2": -0.14, "vdW-DF2": -0.16}], "agreement": {"margin": 0.05, "all methods": {"on_each_member's_sign": {"agree": 5, "disagree": 0}, "on_each_pair's_order": {"agree": 2, "disagree": 0, "too_close_to_tell": 8}}, "rev-vdW-DF2 against r²SCAN+rVV10": {"on_each_member's_sign": {"agree": 5, "disagree": 0}, "on_each_pair's_order": {"agree": 3, "disagree": 0, "too_close_to_tell": 7}, "mean_difference": 0.106, "mean_absolute_difference_as_percent_of_the_mean_size": 39.0, "mean_absolute_difference_in_changes_between_members_as_percent_of_their_mean_size": 51.1}, "vdW-DF2 against r²SCAN+rVV10": {"on_each_member's_sign": {"agree": 5, "disagree": 0}, "on_each_pair's_order": {"agree": 3, "disagree": 0, "too_close_to_tell": 7}, "mean_difference": 0.092, "mean_absolute_difference_as_percent_of_the_mean_size": 33.8, "mean_absolute_difference_in_changes_between_members_as_percent_of_their_mean_size": 57.4}}}]}